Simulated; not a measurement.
{"material": "P6/mmm ThNi₂(10-10) on R-3m GeSb₂Te₄(0001)", "family": "metals on semiconductors and insulators", "design": {"substrate": "GeSb2Te4", "film": "ThNi2", "fit": 1}, "method": "One abrupt interface between two stoichiometric slabs in vacuum, at 0 K, with the film strained to the substrate. Indices are on the axes of each space group's standard setting. Each crystal was relaxed beforehand in r²SCAN+rVV10 in VASP. The learned potential PET-MAD ranked its faces and endings, and with D3 chose the arrangement, and but for magnetic metals and some other magnets set the film's thinning and inner displacements and each slab's far face, which DFT holds as they are. r²SCAN+rVV10 in our DFT code (PAW, 480 eV, dipole correction) relaxed up to 6 Å on each side of the interface, and the same atoms of each slab alone, for up to three pairs of endings. The values are those of the pair with the highest work of separation less the cost of its two cuts, which is the potential's less what the bare slabs gain in DFT. Band edges are those of the unstrained bulk crystals in HSE06, plus any spin–orbit shift, lined up by the atoms' potentials in each slab's middle, and followed to the interface along any field there. The spin–orbit shifts of GeSb₂Te₄ are HSE06's own, on that build. They're how far the whole zone's edges move, against the mean potential, when the coupling is turned on.", "check_against_measurements": {"summary": "The barriers were compared with published measurements on 249 pairs, whatever face was measured and with a pair's two barriers related by its measured gap, and were 0.45 eV off for electrons and 0.53 for holes (root mean square), with the largest misses on wide gaps. Their differences between two substrates under one metal beat predicting none, though for electrons only narrowly without the gaps of over 5 eV, but those between two metals on one substrate didn't: they were 0.44 eV off against 0.38, though 70% of those measured at 0.2 eV or more had the right sign. The works were compared with those of 62 pairs, mostly from liquid drops on ceramics or glass and then raised by 28% (the median by which the solid metals' calculated surface energies exceed their liquids' measured surface tensions), and were 0.76 J/m² too high on average, most of all on nitrides, SiC and diamond, and their differences were worse than predicting none (1.04 against 0.54 J/m²). The dipole is unchecked. Where two metals' barriers were calculated to differ by 0.65 eV or more, the measured difference was typically a third of that, so a ranking of metals is the calculation's, and may not hold in real contacts. The 25 electron barriers that were calculated at 0.6 eV or less, with 1.5 eV or more for holes, were 0.5 eV too low on average. About a fifth of the library was added after this comparison: most of its magnets, ordered alloys and semimetals, every crystal of over 24 atoms, and those with Pr, Nd or a noble gas. Eleven electron barriers with those metals, seven of them Cr's, were then 0.77 eV off, or 0.43 without Cr on BN, which was 2.2 eV too low. Three more were stopped unfinished.", "properties": {"electron barrier": {"bar": "missed, with an error in a change of substrate of 0.63 eV, against a bar of 0.40 and 1.31 for predicting no change", "least_change_taken_as_resolved": "0.65 eV"}, "hole barrier": {"bar": "missed, with an error in a change of substrate of 0.80 eV, against a bar of 0.40 and 1.71 for predicting no change", "least_change_taken_as_resolved": "0.8 eV"}}, "failed": {"a barrier's change between two metals on one substrate": "an error of 0.44 eV, against a bar of 0.40 and 0.38 for predicting no change", "work of separation": "an error in a change of 1.04 J/m², against a bar of 0.45 and 0.54 for predicting no change"}}, "known_limit": "Against measurements of liquid metals on crystals with a gap, this method's works of separation did worse than predicting no change. They are those of ideal, clean faces, and can be many times the measured ones, above all on diamond, SiC and nitrides. Our DFT code often warns that a k-mesh, which is shifted off Γ, lacks the crystal's symmetry. For 107 bulk crystals with that warning, the HSE06 gaps were within 0.1 eV of VASP's. Its effect on the slabs is untested.", "warnings": ["GeSb₂Te₄ is a small ordered cell, which stands for a crystal whose mixed atoms are usually disordered. Its gap and band edges may differ from a random one's by a few tenths of an eV.", "Nothing tests how far the two crystals would react in time, or whether this interface could be grown. Other faces, endings or oxygen contents can give very different values."], "caution": "Some of these results are doubtful; see the notes after them.", "substrate": {"formula": "GeSb2Te4", "space_group": "R-3m", "lattice_lengths_A": [4.26, 4.26, 41.25], "face": "(0001)", "cells_in_the_ending": 1, "outer_planes_before_relaxing": "Te, Sb at 1.7 Å", "on_the_relaxed_bare_face": "each element's outermost atom lies at a depth of 0.0 Å for Te, 1.7 Å for Sb and 5.4 Å for Ge", "hse06_gap_eV": 0.12, "r2scan_rvv10_gap_without_spin_orbit_coupling_eV": 0.31, "spin_orbit_coupling_included": true, "bare_ionisation_energy_eV": 4.61, "bare_electron_affinity_eV": 4.49}, "film": {"formula": "ThNi2", "space_group": "P6/mmm", "lattice_lengths_A": [4.066, 4.066, 3.759], "face": "(10-10)", "cells_in_the_ending": 1, "outer_planes_before_relaxing": "Ni, Ni at 1.2 Å, Th at 2.3 Å", "on_the_relaxed_bare_face": "each element's outermost atom lies at a depth of 0.0 Å for Ni and 1.6 Å for Th", "note": "The lattice lengths are the unstrained crystal's, and the bare levels the strained film's.", "bare_work_function_eV": 4.63}, "fit": "2 cells of ThNi₂(10-10) on 2 of GeSb₂Te₄(0001), with [1-210] along [1-210], in 31.4 Å² and 52 atoms; the film is strained by +4.8% and −1.8% in the plane and −3.4% along its normal", "values": {"electron_barrier_eV": 0.16, "hole_barrier_eV": -0.04, "work_of_separation_J_per_m2": null, "shortest_distance_across_A": 2.52, "interface_dipole_eV": -0.03}, "standard_errors": {"electron_barrier_eV": 0.2, "hole_barrier_eV": 0.2, "interface_dipole_eV": 0.2}, "definitions": {"electron_barrier_eV": "The substrate's conduction edge less the Fermi level.", "hole_barrier_eV": "The Fermi level less the substrate's valence edge.", "work_of_separation_J_per_m2": "The energy to part the interface into two relaxed slabs, with the film still strained.", "shortest_distance_across_A": "The shortest distance between an atom of the substrate and one of the film.", "interface_dipole_eV": "How far joining raises the film's levels against the substrate's, from where a common vacuum level puts them.", "standard_errors": "Rough allowances for tied endings, a field in a slab, charge in r²SCAN's bands or a semimetal's gap on the k-mesh. They aren't statistical, and leave out the method's own error."}, "search": ["GeSb₂Te₄ ends, before relaxing and in one cell of its face, in Te, Sb at 1.7 Å", "ThNi₂ ends, before relaxing and in one cell of its face, in Ni, Ni at 1.2 Å, Th at 2.3 Å"], "other_endings": null, "bonding": "shortest distance across 2.52 Å (Ni–Te, the film's atom first); contacts within 1.17 times their covalent radii and 0.7 Å of both atoms' shortest: Ni–Te 31.8 per nm² at 2.52–2.78 Å, Ni–Sb 6.4 per nm² at 2.57–2.61 Å, Th–Te 3.2 per nm² at 3.20 Å", "structure": {"cell_A": [[4.26, 0.0, 0.0], [0.0, 7.378, 0.0], [0.0, 0.0, 51.2]], "symbols": "Te Sb Te Ge Te Sb Te Te Sb Te Ge Te Sb Te Te Sb Te Ge Te Sb Te Te Sb Te Ge Te Sb Te Th Ni Ni Th Ni Ni Th Ni Ni Th Ni Ni Th Ni Ni Th Ni Ni Th Ni Ni Th Ni Ni", "substrate_atoms": 28, "positions_from_the_learned_potential_A": [[0.0, 2.46, 6.63], [2.14, 1.23, 8.33], [0.0, 0.0, 10.34], [-0.0, 2.46, 12.0], [2.13, 1.23, 13.69], [2.13, 3.69, 15.69], [-0.0, 2.46, 17.39], [2.13, 1.23, 20.35], [0.0, 0.0, 22.05], [0.0, 2.46, 24.06], [2.13, 1.23, 25.75], [2.2, 3.66, 27.4], [0.08, 3.44, 29.51], [2.06, 1.28, 31.72], [2.13, 6.15, 6.63], [0.01, 4.92, 8.33], [2.13, 3.69, 10.34], [2.13, 6.15, 12.0], [4.26, 4.92, 13.69], [4.26, 7.38, 15.69], [2.13, 6.15, 17.39], [4.26, 4.92, 20.35], [2.13, 3.69, 22.05], [2.13, 6.15, 24.06], [4.26, 4.92, 25.75], [4.22, 7.37, 27.31], [0.84, 6.23, 29.77], [2.77, 4.94, 31.97], [2.44, 1.27, 44.57], [0.32, 3.11, 43.88], [2.45, 3.12, 42.6], [0.32, 1.27, 41.39], [2.46, 3.11, 40.25], [0.33, 3.12, 39.22], [2.45, 1.27, 38.05], [0.33, 3.12, 36.89], [2.46, 3.14, 35.86], [0.13, 1.27, 34.64], [2.13, 3.03, 33.54], [4.23, 2.78, 32.03], [2.44, 4.96, 44.57], [0.32, 6.8, 43.88], [2.45, 6.81, 42.6], [0.32, 4.96, 41.39], [2.46, 6.8, 40.25], [0.33, 6.8, 39.22], [2.45, 4.96, 38.05], [0.33, 6.8, 36.88], [2.47, 6.77, 35.86], [0.34, 4.96, 34.6], [2.15, 6.91, 33.54], [4.22, 7.08, 32.01]], "relaxed_positions_A": [[0.0, 2.46, 6.63], [2.14, 1.23, 8.33], [0.0, 0.0, 10.34], [0.0, 2.46, 12.0], [2.13, 1.23, 13.69], [2.13, 3.69, 15.69], [0.0, 2.46, 17.39], [2.13, 1.23, 20.35], [0.0, 0.0, 22.05], [0.0, 2.46, 24.06], [2.13, 1.23, 25.75], [2.19, 3.68, 27.41], [0.08, 3.36, 29.49], [2.0, 1.28, 31.77], [2.13, 6.15, 6.63], [0.01, 4.92, 8.33], [2.13, 3.69, 10.34], [2.13, 6.15, 12.0], [4.26, 4.92, 13.69], [4.26, 7.38, 15.69], [2.13, 6.15, 17.39], [4.26, 4.92, 20.35], [2.13, 3.69, 22.05], [2.13, 6.15, 24.06], [4.26, 4.92, 25.75], [4.21, 7.39, 27.31], [0.82, 6.17, 29.76], [2.75, 4.93, 31.94], [2.49, 1.27, 44.61], [0.37, 3.11, 43.93], [2.5, 3.12, 42.64], [0.37, 1.27, 41.44], [2.51, 3.12, 40.29], [0.38, 3.12, 39.26], [2.5, 1.27, 38.09], [0.36, 3.1, 36.94], [2.49, 3.16, 35.87], [0.1, 1.26, 34.61], [2.1, 3.06, 33.55], [4.21, 2.83, 32.04], [2.49, 4.96, 44.61], [0.37, 6.8, 43.93], [2.5, 6.81, 42.64], [0.37, 4.96, 41.44], [2.51, 6.8, 40.29], [0.38, 6.81, 39.26], [2.5, 4.96, 38.09], [0.37, 6.82, 36.94], [2.5, 6.77, 35.86], [0.29, 4.96, 34.59], [2.12, 6.85, 33.54], [4.22, 7.01, 32.04]], "largest_force_eV_per_A": 0.013}, "notes_on_the_results": {"warnings": ["Spin–orbit coupling may close or invert GeSb₂Te₄'s gap, so its edges may be out by a few tenths of an eV.", "The Fermi level has reached r²SCAN's own valence band, whose carriers hold it back, so the barriers are less sure. The edges are read just behind the relaxed atoms.", "A negative barrier's size isn't reliable, since the edges were corrected after the charge had settled, and the k-mesh misses the band's extremum. It means that there is little or no barrier, and that the other is about the gap.", "The joined cell has rearranged, moving an atom of Te in GeSb₂Te₄ by 1.7 Å, and another search could end elsewhere.", "The comparison with measurements had no search of the whole zone, and took every spin–orbit shift from r²SCAN, so it doesn't test how the edges of GeSb₂Te₄ are found here."], "why_null": "Values of work_of_separation_J_per_m2 and other_endings that aren't known to be sound are left out."}, "run_times": ["structure search with the learned potential PET-MAD and D3 (52 atoms): 137 s on 16 vCPUs (AMD EPYC).", "r²SCAN+rVV10 potentials and edges of a bulk crystal in our DFT code (7 atoms): 18 s on 16 vCPUs (Intel Xeon).", "HSE06 band edges of a bulk crystal in our DFT code (7 atoms): 31 s on 16 vCPUs (AMD EPYC).", "r²SCAN+rVV10 relaxation of a slab in our DFT code, 7 runs (24 to 52 atoms): 24 to 147 s each on 16 vCPUs (AMD EPYC, Intel Xeon).", "r²SCAN+rVV10 single point of a slab in our DFT code, 7 runs (24 to 52 atoms): 25 to 130 s each on 16 vCPUs (AMD EPYC).", "HSE06 band edges of GeSb₂Te₄, at listed points and over the zone, in our DFT code (7 atoms): 35 s on 16 vCPUs (Intel Xeon).", "HSE06 band edges of GeSb₂Te₄ over the zone, without and with spin–orbit coupling, each started from r²SCAN, in our DFT code (7 atoms): 131 s on 16 vCPUs (Intel Xeon)."]}